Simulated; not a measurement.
{"formula": "Ag9GaS6", "space_group": "P1", "property": "surface energy and band edges", "of": {"face": "(0 0 1)", "terminations": ["S, with 3 Ag at 0.54 Å beneath it as cut", "S, with 2 S at 0.26 Å beneath it as cut"]}, "method": {"name": "r²SCAN on a slab", "program": "dft"}, "notes": ["The slab's two sides differ, so its energy and stress are their means, and any pair of numbers is in the order of the terminations.", "The slab is bare and stoichiometric. A learned potential (PET-OMat) chose its cut.", "The remaining notes are on the crystal's structure and ground state.", "r²SCAN puts Cu's and Ag's filled d levels too high, so such a compound's gap is typically 0.6 to 1.1 eV too narrow, and can close."], "caution": "Some of these results are doubtful; see the notes after them.", "values": {"mean_surface_energy_J_per_m2": null, "ionisation_energy_eV": null, "electron_affinity_eV": null}, "structure": {"cell": {"a": 7.569, "b": 7.614, "c": 7.651, "alpha": 89.96, "beta": 60.43, "gamma": 60.32}, "sites": [["Ag", "1a", 0, 0, 0], ["Ag", "1a", 0.0283, 0.1967, 0.6112], ["Ag", "1a", 0.2842, 0.7417, 0.5503], ["Ag", "1a", 0.3285, 0.9634, 0.1316], ["Ag", "1a", 0.4809, 0.5061, 0.0033], ["Ag", "1a", 0.5205, 0.9855, 0.5415], ["Ag", "1a", 0.6091, 0.344, 0.5738], ["Ag", "1a", 0.6783, 0.0521, 0.8531], ["Ag", "1a", 0.9305, 0.6208, 0.5372], ["Ga", "1a", 0.9487, 0.5071, 0.0472], ["S", "1a", 0.1801, 0.3894, 0.6857], ["S", "1a", 0.2066, 0.3651, 0.154], ["S", "1a", 0.4657, 0.7339, 0.7658], ["S", "1a", 0.6931, 0.3978, 0.1918], ["S", "1a", 0.7125, 0.8688, 0.1458], ["S", "1a", 0.9751, 0.9537, 0.4579]], "relaxed_in": "r²SCAN", "starting_structure": "a guess, made by putting other elements into another crystal's structure, and relaxing or resizing it with learned potentials", "slab": {"atoms": 48, "thickness_A": 18.9, "surface_cell": {"a": 7.57, "b": 7.63, "gamma": 119.9}}}, "ground_state": {"method": "r²SCAN", "program": "dft", "energy_above_hull_meV_per_atom": 0, "magnetic_order": "none"}, "notes_on_the_results": {"notes": ["As cut, the slab seems to have an electric field inside, from a polar cut or from charge that passes between its sides, and it wasn't relaxed. Another termination of this face needn't have one. Such a field tilts a slab's levels, and makes its energy depend on its thickness. So its figures are unreliable, and none is given as a value.", "The cut breaks 10.0 Ag–S (2.54 to 2.75 Å) bonds per nm², besides 2.0 Ag–Ag (3.09 Å) contacts, for the two new faces together."], "on_the_method": {"known_error": "None applies, since it gives no value."}}, "run_times": {"this_property": ["The learned potential PET-OMat, first guess at the structure, which DFT may not use (16 atoms): 9 s on 4 vCPUs (AMD EPYC).", "The learned potential PET-OMat, screening and relaxations of candidate slabs, 6 runs (at most 128 atoms): from 2.2 min (1 face) to 7.0 min (12 faces) on 16 vCPUs, summing to 23 min.", "r²SCAN single point, 39 runs: from 10 s (16 atoms, 96 k-points) to 11 min (96 atoms, 40 k-points, cell with vacuum) on 16 vCPUs, summing to 1.8 h.", "r²SCAN relaxation in a fixed cell (64 atoms, 6 k-points, cell with vacuum, 7 steps): 75 s on 16 vCPUs (AMD EPYC).", "r²SCAN single point with band energies, 2 runs (16 atoms, bands at 1 k-point): 8 s (60 k-points) and 21 s (4×4×4 k-mesh) on 16 vCPUs.", "HSE06 single point with band energies (16 atoms, 60 k-points, bands at 1 k-point): 43 s on 32 vCPUs (Intel Xeon).", "HSE06 single point (16 atoms, 60 k-points): 2.8 min on 32 vCPUs (AMD EPYC).", "Together these used 38 vCPU-hours.", "These runs were for 10 cuts of its faces together."]}}